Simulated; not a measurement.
{"series": "Paramagnetic pairs with Ge on a site of Si in β-Si₃N₄, at the charge 0", "what_changes": "its partner (a small v is a vacancy)", "about": "These values are gathered from the members' own records, and the series may have further members that aren't given here. A pair of members is compared in the methods that have both. The methods disagree on it if two put it in opposite orders, each by more than any stated margin, and it's otherwise too close to tell if one is within that margin. Signs are counted likewise. A percentage is null where the mean size is within the margin. Agreement between methods doesn't show that they're right.", "quantities": [{"quantity": "the principal hyperfine coupling of ¹⁴N, for the shell and along the axis where it's largest in HSE06, in MHz", "methods_and_checks": ["These are calculated by DFT in VASP, in HSE06, a dielectric-dependent PBE0, r²SCAN and PBEsol, all at HSE06's static structure, with no spin–orbit coupling. Even in the hybrids, a small isotropic part can be off by tens of per cent or more for that reason, as each record's tests on radicals show. Each cell has one k-point. For the same spin density a coupling goes as 1/S. Against measured couplings, HSE06's median error in size was 7% for nuclei other than transition-metal guests' own, which passed our check, and 39% for those, which missed it: d³ and d⁵ ions were too small, and the d⁷ and d⁸ ions of Co, Ni and Cu too large."], "members": [{"member": "B_Si, S = 1/2", "HSE06": 107.0, "DD-PBE0": 107.0, "r²SCAN": 120.0, "PBEsol": 69.0}, {"member": "C_N, S = 1/2", "note": "on site 1 of N's 2 kinds (3 Si at a mean 1.73 Å in the crystal)", "HSE06": 14.6, "DD-PBE0": 14.5, "r²SCAN": 16.7, "PBEsol": 14.5}, {"member": "H_i, S = 1/2", "note": "never the lowest charge", "HSE06": 27.0, "DD-PBE0": 27.0, "r²SCAN": 31.4, "PBEsol": 25.1}, {"member": "O_N, S = 1/2", "note": "on site 1 of N's 2 kinds (3 Si at a mean 1.73 Å in the crystal); never the lowest charge", "HSE06": 27.9, "DD-PBE0": 27.9, "r²SCAN": 32.3, "PBEsol": 26.2}, {"member": "P_Si, S = 1/2", "note": "never the lowest charge", "HSE06": 129.0, "DD-PBE0": 129.0, "r²SCAN": 131.0, "PBEsol": 117.0}, {"member": "v_N, S = 1/2", "note": "on site 1 of N's 2 kinds (3 Si at a mean 1.73 Å in the crystal)", "HSE06": 32.2, "DD-PBE0": 32.2, "r²SCAN": 34.7, "PBEsol": 29.7}], "agreement": {"margin": 1.0, "all methods": {"on_each_member's_sign": {"agree": 6, "disagree": 0}, "on_each_pair's_order": {"agree": 14, "disagree": 0, "too_close_to_tell": 1}}, "DD-PBE0 against HSE06": {"on_each_member's_sign": {"agree": 6, "disagree": 0}, "on_each_pair's_order": {"agree": 14, "disagree": 0, "too_close_to_tell": 1}, "mean_difference": -0.0167, "mean_absolute_difference_as_percent_of_the_mean_size": 0.0, "mean_absolute_difference_in_changes_between_members_as_percent_of_their_mean_size": 0.1}, "r²SCAN against HSE06": {"on_each_member's_sign": {"agree": 6, "disagree": 0}, "on_each_pair's_order": {"agree": 14, "disagree": 0, "too_close_to_tell": 1}, "mean_difference": 4.73, "mean_absolute_difference_as_percent_of_the_mean_size": 8.4, "mean_absolute_difference_in_changes_between_members_as_percent_of_their_mean_size": 7.8}, "PBEsol against HSE06": {"on_each_member's_sign": {"agree": 6, "disagree": 0}, "on_each_pair's_order": {"agree": 14, "disagree": 0, "too_close_to_tell": 1}, "mean_difference": -9.37, "mean_absolute_difference_as_percent_of_the_mean_size": 16.6, "mean_absolute_difference_in_changes_between_members_as_percent_of_their_mean_size": 27.1}}}, {"quantity": "the principal hyperfine coupling of ²⁹Si, for the shell and along the axis where it's largest in HSE06, in MHz", "methods_and_checks": ["These are calculated by DFT in VASP, in HSE06, a dielectric-dependent PBE0, r²SCAN and PBEsol, all at HSE06's static structure, with no spin–orbit coupling. Even in the hybrids, a small isotropic part can be off by tens of per cent or more for that reason, as each record's tests on radicals show. Each cell has one k-point. For the same spin density a coupling goes as 1/S. Against measured couplings, HSE06's median error in size was 7% for nuclei other than transition-metal guests' own, which passed our check, and 39% for those, which missed it: d³ and d⁵ ions were too small, and the d⁷ and d⁸ ions of Co, Ni and Cu too large."], "members": [{"member": "B_Si, S = 1/2", "HSE06": 26.2, "DD-PBE0": 26.1, "r²SCAN": 24.9, "PBEsol": 17.8}, {"member": "C_N, S = 1/2", "note": "on site 1 of N's 2 kinds (3 Si at a mean 1.73 Å in the crystal)", "HSE06": 39.7, "DD-PBE0": 39.6, "r²SCAN": 40.6, "PBEsol": 31.4}, {"member": "H_i, S = 1/2", "note": "never the lowest charge", "HSE06": 5.48, "DD-PBE0": 5.48, "r²SCAN": 5.71, "PBEsol": 4.99}, {"member": "O_N, S = 1/2", "note": "on site 1 of N's 2 kinds (3 Si at a mean 1.73 Å in the crystal); never the lowest charge", "HSE06": 5.29, "DD-PBE0": 5.27, "r²SCAN": 5.45, "PBEsol": 4.89}, {"member": "P_Si, S = 1/2", "note": "never the lowest charge", "HSE06": -50.0, "DD-PBE0": -50.0, "r²SCAN": -50.9, "PBEsol": -50.5}, {"member": "v_N, S = 1/2", "note": "on site 1 of N's 2 kinds (3 Si at a mean 1.73 Å in the crystal)", "HSE06": -616.0, "DD-PBE0": -617.0, "r²SCAN": -646.0, "PBEsol": -581.0}], "agreement": {"margin": 1.0, "all methods": {"on_each_member's_sign": {"agree": 6, "disagree": 0}, "on_each_pair's_order": {"agree": 14, "disagree": 0, "too_close_to_tell": 1}}, "DD-PBE0 against HSE06": {"on_each_member's_sign": {"agree": 6, "disagree": 0}, "on_each_pair's_order": {"agree": 14, "disagree": 0, "too_close_to_tell": 1}, "mean_difference": -0.203, "mean_absolute_difference_as_percent_of_the_mean_size": 0.2, "mean_absolute_difference_in_changes_between_members_as_percent_of_their_mean_size": 0.2}, "r²SCAN against HSE06": {"on_each_member's_sign": {"agree": 6, "disagree": 0}, "on_each_pair's_order": {"agree": 14, "disagree": 0, "too_close_to_tell": 1}, "mean_difference": -5.15, "mean_absolute_difference_as_percent_of_the_mean_size": 4.5, "mean_absolute_difference_in_changes_between_members_as_percent_of_their_mean_size": 4.6}, "PBEsol against HSE06": {"on_each_member's_sign": {"agree": 6, "disagree": 0}, "on_each_pair's_order": {"agree": 14, "disagree": 0, "too_close_to_tell": 1}, "mean_difference": 2.82, "mean_absolute_difference_as_percent_of_the_mean_size": 7.1, "mean_absolute_difference_in_changes_between_members_as_percent_of_their_mean_size": 6.9}}}]}